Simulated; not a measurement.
{"property": "segregation of a dopant, solute or vacancy to a planar fault", "host": "GaAs", "host_structure": "zinc-blende", "fault": "extrinsic stacking fault on (1 1 1)", "guest": "Al on a site of Ga, neutral", "series": ["Guests on sites of Ga at the extrinsic stacking fault on (1 1 1) in zinc-blende GaAs"], "definition": "A segregation energy is that of the cell with the guest at a site, less that with it at the reference, 11.1 Å from the fault's middle. A negative one means that the fault binds the guest. The record is for this charge alone, which needn't be the stable one.", "method": "r²SCAN in VASP 6.6.1, with plane waves and PAW, in a fixed periodic cell of 168 sites, in which the faults lie 23 Å apart and the guest 13.9 Å from its images. The learned potential PET-MAD, which knows no charge, relaxed 24 starts, with the guest or its neighbours pushed off each site. r²SCAN relaxed every atom, from each ideal site, shaken and without symmetry. It took the PAW files As, Ga and Al, and our own optimiser moved the atoms. Any Bader charges are critic2's, on VASP's grid, and any moments are within the PAW spheres. The plane waves had a cutoff of 350 eV, with Gaussian smearing of 0.01 eV, and energies are taken to zero width. The k-mesh was 2×2×1, shifted off Γ. Each final structure was run with and without spin, unless it had closed shells and a gap of over 0.4 eV, and the lower state kept. HSE06 and PBEsol repeated the main sites as single points on r²SCAN's structures, at 350 and 350 eV. The structures were scaled by 1.002 for PBEsol, which brings the pure host to that functional's own volume. HSE06 began from r²SCAN's spin, at the one k-point (¼, ¼, ¼) and with a coarser grid for the orbitals, and its energies add r²SCAN's change from those to its own mesh and grid. There is no spin–orbit coupling, and no vibration or temperature. Neighbours are listed out to 3.00 Å, or to 1.22 times the nearest one's distance if that is more. The clean fault's and the perfect crystal's values are from smaller cells, with their own meshes and cutoffs.", "known_errors": "No segregation energy has been checked against a measurement. Wider or longer cells moved ten guests' energies by 0.003 eV (3%) on average, and at most by 0.019. A search with about three times the starts, and harder shakes, changed one of 32 cases drawn at random by over 0.01 eV: an interstitial H, by 0.08. None of those guests had a lone pair. Any checks and tests that are quoted were made in another program, our DFT code, on like cells. On 33 cases in semiconductors, the two programs' segregation energies differed on average by 0.005 eV (2%) in r²SCAN and 0.004 (2%) in HSE06, and at most by 0.04 of 1.5 eV.", "segregation_energy_on_the_site_nearest_the_fault's_middle_eV": {"r2SCAN": -0.011, "HSE06": -0.011, "PBEsol": -0.013}, "agreement": "The methods agree on the sign. They span 0.002, or 17% of their mean size.", "sites": [{"height_ang": -1.23, "segregation_energy_eV": {"r2SCAN": -0.011, "HSE06": -0.011, "PBEsol": -0.013}, "r2SCAN": {"without_the_guest": {"stacking": "cubic", "neighbours_ang": "4 As at 2.456"}, "neighbours_ang": "4 As at 2.454", "move_off_the_site_ang": 0.01, "bader_charge_e": 2.0, "gap_on_a_mesh_that_misses_the_band_edges_eV": 1.74}}, {"height_ang": 2.05, "segregation_energy_eV": {"r2SCAN": -0.002, "HSE06": -0.001, "PBEsol": -0.002}, "r2SCAN": {"without_the_guest": {"stacking": "hexagonal", "neighbours_ang": "3 As at 2.458, 1 As at 2.470"}, "neighbours_ang": "3 As at 2.455, 1 As at 2.466", "move_off_the_site_ang": 0.0, "bader_charge_e": 2.0, "gap_on_a_mesh_that_misses_the_band_edges_eV": 1.74}}, {"height_ang": -4.52, "segregation_energy_eV": {"r2SCAN": -0.003}, "r2SCAN": {"without_the_guest": {"stacking": "hexagonal", "neighbours_ang": "3 As at 2.458, 1 As at 2.469"}, "neighbours_ang": "3 As at 2.455, 1 As at 2.466", "move_off_the_site_ang": 0.0, "bader_charge_e": 2.0, "gap_on_a_mesh_that_misses_the_band_edges_eV": 1.74}}, {"height_ang": 5.34, "segregation_energy_eV": {"r2SCAN": -0.008}, "r2SCAN": {"without_the_guest": {"stacking": "cubic", "neighbours_ang": "4 As at 2.457"}, "neighbours_ang": "4 As at 2.454", "move_off_the_site_ang": 0.01, "bader_charge_e": 2.0, "gap_on_a_mesh_that_misses_the_band_edges_eV": 1.74}}, {"height_ang": 8.61, "segregation_energy_eV": {"r2SCAN": 0.0}, "r2SCAN": {"without_the_guest": {"stacking": "cubic", "neighbours_ang": "4 As at 2.456"}, "neighbours_ang": "4 As at 2.454", "move_off_the_site_ang": 0.0, "bader_charge_e": 2.0, "gap_on_a_mesh_that_misses_the_band_edges_eV": 1.74}}, {"height_ang": -11.07, "role": "the reference", "stands_at_eV": 0.0, "r2SCAN": {"without_the_guest": {"stacking": "cubic", "neighbours_ang": "4 As at 2.456"}, "neighbours_ang": "4 As at 2.453", "move_off_the_site_ang": 0.0, "bader_charge_e": 2.0, "gap_on_a_mesh_that_misses_the_band_edges_eV": 1.74}}], "change_in_the_fault's_energy_for_each_percent_of_those_sites_mJ_per_m2": {"about": "It's an estimate for dilute guests spread at random, with no segregation. One part sums the energies on the 4 atomic planes of Ga nearest the fault, and is uncertain by about 0.2, from the reference alone. The other is from the fault's own stress, as each per cent changes the lattice by +0.001%, taken as alike along all axes.", "r2SCAN": -0.3, "its_parts": {"from_the_sites": -0.3, "from_the_lattice": 0.0}}, "relaxation_volume_at_the_reference_from_the_cell's_pressure_r2SCAN_ang3": 0.2, "clean_fault_r2SCAN": {"energy_mJ_per_m2": 49.5, "expansion_along_the_normal_ang": 0.04, "volume_for_each_site_ang3": 22.85}, "perfect_crystal_r2SCAN": {"space_group": "F-43m (216)", "unstrained_cell_to_which_the_indices_refer": {"a_ang": 5.672, "b_ang": 5.672, "c_ang": 5.672, "alpha": 90.0, "beta": 90.0, "gamma": 90.0}, "bulk_modulus_at_fixed_shape_and_sites_GPa": 74, "unstrained_gap_on_its_own_denser_mesh_eV": 0.98}, "structures_r2SCAN": {"about": "The atoms are those nearest the guest, in Å from it, with z along the fault's normal.", "cell_ang": [[12.032, -6.947, 0.0], [0.0, 13.893, 0.0], [0.0, 0.0, 22.962]], "at_a_height_of_-1.23_ang": ["Al 0.000 0.000 0.000", "As 0.002 0.000 2.452", "As -2.005 -1.157 -0.815", "As 2.005 -1.158 -0.813", "As 0.000 2.315 -0.816", "Ga 2.004 3.475 0.005", "Ga 4.012 -0.001 0.005", "Ga -2.008 -3.474 0.005", "Ga -2.005 3.475 0.005", "Ga 2.007 -3.475 0.005", "Ga -4.013 -0.001 0.005", "Ga -2.003 1.156 3.283", "Ga 0.001 -2.314 3.285", "Ga 2.005 1.156 3.285", "Ga 2.007 -1.158 -3.284", "Ga -2.007 -1.158 -3.285", "Ga 0.000 2.318 -3.286", "As 0.000 0.000 -4.110"], "at_the_reference": ["Al 0.000 0.000 0.000", "As 2.003 1.156 -0.818", "As 0.000 -2.313 -0.818", "As -2.004 1.156 -0.817", "As -0.001 -0.001 2.454", "Ga 2.005 3.474 0.001", "Ga 4.011 0.001 0.000", "Ga -2.008 3.473 0.000", "Ga -2.005 -3.475 0.000", "Ga -0.002 -2.317 -3.275", "Ga 2.005 -3.475 0.001", "Ga -4.012 0.001 0.000", "Ga 0.000 2.314 3.277", "Ga 2.006 1.160 -3.276", "Ga -2.005 -1.159 3.278", "Ga 2.004 -1.158 3.279", "Ga -2.009 1.160 -3.275"]}, "run_times": ["r²SCAN relaxation of the perfect crystal, in VASP (2 atoms): 119 s on 16 vCPUs (AMD EPYC).", "r²SCAN relaxation of a fault, with single points of it and of the perfect crystal, in VASP (14 atoms): 444 s on 32 vCPUs (AMD EPYC).", "a search of a guest's sites and forms on the learned potential PET-MAD (168 atoms): 80 s on 16 vCPUs (AMD EPYC).", "r²SCAN runs of the wide cell without a guest, in VASP, 2 runs (168 atoms): 383 to 2,397 s each on 32 vCPUs (AMD EPYC).", "r²SCAN relaxation and single point of a guest at one site, in VASP, 6 runs (168 atoms): 1,151 to 1,639 s each on 32 vCPUs (AMD EPYC, Intel Xeon).", "HSE06 single points on r²SCAN's structures, in VASP, 3 runs (168 atoms): 1,805 to 2,002 s each on 32 vCPUs (AMD EPYC).", "PBEsol search for the perfect crystal's volume, in VASP (2 atoms): 22 s on 16 vCPUs (Intel Xeon).", "PBEsol single points on r²SCAN's structures, in VASP, 3 runs (168 atoms): 137 to 188 s each on 32 vCPUs (AMD EPYC, Intel Xeon)."]}